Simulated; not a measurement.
{"formula": "Fr2RbInI6", "space_group": "Fm-3m", "property": "effective masses", "method": {"name": "r²SCAN+rVV10 without spin–orbit coupling or phonons, as the bare bands' conductivity masses, averaged over each edge's carriers at 300 K", "program": "The DFT code and BoltzTraP2 26.3.1", "known_error": "In our tests against HSE06 with spin–orbit coupling, r²SCAN's mean masses were 8% off for the electrons of 12 semiconductors and 13% off for the holes of nine, which were mostly too light."}, "notes": ["The distance to the next band is the least at one k-point, among the states within 0.1 eV of the edge.", "Spin–orbit coupling on its heavy atoms can change the masses markedly.", "Spin–orbit coupling splits a degenerate valence top, and in our tests on nine cubic crystals made the holes' density-of-states mass 1.8 times lighter.", "The remaining notes are on the crystal's structure and ground state.", "Nearly all the compounds of Fr from which the hull is built are copies of like elements' compounds, so a missing competing phase is likelier than usual.", "The gap of a halide in r²SCAN+rVV10 is typically 25 to 35% too narrow, by our tests.", "With spin–orbit coupling a gap in r²SCAN+rVV10 is usually too narrow, so it needn't be nearer the real one than the gap without."], "values": {"electron_mass_mₑ": 0.4, "electron_density_of_states_mass_mₑ": 0.38, "effective_density_of_conduction_states_at_300_K_per_cm3": 5.8e+18, "conduction_bottom_at": "Γ", "distance_to_the_next_conduction_band_eV": 2.19, "hole_mass_mₑ": 1.8, "hole_density_of_states_mass_mₑ": 6.6, "effective_density_of_valence_states_at_300_K_per_cm3": 4.2e+20, "valence_top_at": "Γ", "distance_to_the_next_valence_band_eV": 0.0}, "structure": {"cell": {"a": 12.544}, "sites": [["Fr", "8c", 0.25, 0.25, 0.25], ["Rb", "4a", 0, 0, 0], ["In", "4b", 0.5, 0.5, 0.5], ["I", "24e", 0.269, 0, 0]], "relaxed_in": "r²SCAN+rVV10", "starting_structure": "a guess, made by putting other elements into another crystal's structure, with its cell estimated from like compounds, by learned potentials and a fit to DFT's volumes"}, "ground_state": {"method": "r²SCAN+rVV10", "program": "dft", "energy_above_hull_meV_per_atom": 55, "magnetic_order": "none"}, "notes_on_the_results": {"notes": ["Three bands meet at the valence top, to within 5 meV."]}, "run_times": {"this_property": ["r²SCAN+rVV10 single point with band energies, 2 runs (10 atoms, 3×3×3 k-mesh): 34 s (bands at 10 k-points) and 44 s (bands at 1 k-point) on 4 vCPUs (Intel Xeon).", "r²SCAN+rVV10 single point with band energies, 5 runs (10 atoms, 3×3×3 k-mesh): from 16 s (bands at 35 k-points) to 1.7 min (bands at 320 k-points) on 16 vCPUs (Intel Xeon), summing to 4.3 min.", "BoltzTraP2, band interpolation and Boltzmann transport (10 atoms, 7 bands, 209 irreducible k-points): 9 s on 4 vCPUs (AMD EPYC).", "Together these used 75 vCPU-minutes."]}}